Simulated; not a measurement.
{"property": "nucleation of a metal on a surface: a small cluster, flat against heaped", "metal": "Pd", "atoms": 2, "substrate": "θ-TaN(0001), with a full layer of NH in the places of the next N", "series": ["Pd clusters on θ-TaN(0001), with a full layer of NH in the places of the next N, by the number of atoms", "Clusters of 2 atoms on θ-TaN(0001), with a full layer of NH in the places of the next N, by the metal", "Clusters of 2 Pd atoms, by the substrate"], "slab": "The slab was cut from the bulk crystal, with 7 atomic layers, and Ta outermost on both sides before its top was covered. The lowest 3 are held at the bulk's places. Its cell has 108 atoms. θ-TaN has the structure of WC, and isn't the usual hexagonal phase, ε. Barrier films are mostly cubic or amorphous. The full, ordered layer is an idealised ending.", "method": "Plane-wave PAW DFT, with a dipole correction, a 3×3 k-mesh and 0.15 eV of Gaussian smearing, from which the energies are extrapolated to none. PBEsol (cutoff 510 eV) chose the structures. r²SCAN+rVV10 (510 eV) and RPBE (510 eV) relaxed those again wherever they give a value, with no wider search. All are on r²SCAN+rVV10's lattice. In the DFT code each final energy had a search for lower electronic states with collinear spins, which doesn't try every magnetic order. There is no spin–orbit, zero-point or thermal term, and no vibrations were calculated. The free atom is in each method's lowest state, which needn't be the real atom's.", "search": "The learned potentials PET-MAD-S v1.6.0 and PET-OMat-S v1.0.0 (with D3) and a third one relaxed 406 random, grown and altered starts, some of them as deep as the lone adatom, and any that split or came within 4.3 Å of its periodic image was dropped. PBEsol at 450 eV on a 2×2 k-mesh shifted off Γ began to relax 17 of their low structures, and went on with 9, of which 4 had the full settings. A potential also chose some of the relaxations' steps, but every structure here ends on DFT's own forces (at most 0.06 eV/Å, or 0.08 in the other relaxed methods).", "definitions": "A cluster is heaped if an atom sits on top of others, or stands over 1.2 Å above one and clearly further from the slab, so an upright one counts. Any other is called flat, and can be tilted, puckered or even three-dimensional. Either may be a saddle. One under which a bond of the slab has parted counts apart, as reacted. Reactions, alloying and defects weren't searched for. But for their difference, the energies are of the lower of flat and heaped, and a positive binding is a gain.", "known_errors": "This method missed our own marks against measurements. In r²SCAN+rVV10, dimers' binding on metals had a median error of 47% (0.09 eV; always guessing the measured median gives 34%), too strong in 6 of 14, with the right sign in 10 of 11 changes over 0.1 eV. Lone atoms' binding, nearly all on metals, had a median error of 26% (0.53 eV; always guessing the measured median gives 15%), too strong in 21 of 26, with the right sign in 48 of 62 changes over 0.1 eV. Whether the flat cluster of six is the lower gave the observed wetting in 50 of 59 pairs, and wrongly said 'wets' in 9 and 'does not wet' in 0, while guessing that metals alone are wetted gets 50. No nitride, silica or passivated face was among these. A search of twice the effort from another seed, on 25 random pairs of this sort, ended over 0.1 eV lower for 8 of 129 structures and as much higher for 1 (by at most 1.2 eV, or 11% of that one's binding against free atoms). It found 6 forms that the first hadn't, and missed 3. With a denser mesh (and a metal one layer thicker) or a wider sheet, the binding per atom of 12 clusters of four against free atoms moved by at most 0.09 eV (2%). Heaped less flat moved by at most 0.11 eV (10% of its mean size), but for one case whose new search missed the lowest heap, by 2.0 eV.", "doubts": ["Bulk Pd is magnetic in r²SCAN+rVV10 and RPBE, which the real metal isn't.", "Some of these results are doubtful; see the notes after them."], "note": "Its flat form's atoms differ in height by 1.1 Å, so that form isn't a level layer.", "energies_eV": {"binding per atom, against lone adatoms": {"PBEsol": 0.41, "r²SCAN+rVV10": 0.3, "RPBE": 0.44}, "binding of the last atom, against a lone adatom": {"PBEsol": 0.83, "r²SCAN+rVV10": 0.6, "RPBE": 0.88}, "energy per atom over the bulk metal": {"PBEsol": 2.72, "r²SCAN+rVV10": 2.77, "RPBE": 2.31}, "binding per atom, against free atoms": {"PBEsol": 1.72, "r²SCAN+rVV10": 1.67, "RPBE": 0.78}}, "agreement_on_the_sign": {"binding per atom, against lone adatoms": "all 3 methods agree"}, "changes_of_form": ["Of the flat structures that PBEsol followed, 3 reacted with the surface. So the one that is given may be barely stable, or a saddle."], "forms_not_found": {"heaped": "Of the heaped structures that PBEsol followed, 5 became flat."}, "reacted_over_the_lowest_intact_in_PBEsol_eV": -0.84, "structures_in_PBEsol": {"surface_cell_ang": [[10.15, 0.0], [-5.07, 8.79]], "flat": {"shape": "a line", "raised_atoms": 0, "distances_between_neighbours_ang": [2.52], "each_atom's_nearest_in_the_slab_ang": ["H 1.78", "H 2.03, N 2.03, H 2.22"], "heights_over_the_clean_slab's_highest_atom_but_H_ang": [2.75, 1.63], "largest_move_of_a_slab_atom_but_H_ang": 0.11, "bader_charge_e": -0.14, "atoms'_Hirshfeld_moments_muB": [0.0, 0.0], "moment_of_the_cell_muB": 0.0, "work_function_eV": 3.87, "binding_within_the_cluster_lifted_off_and_frozen_eV": 1.49, "binding_of_that_frozen_cluster_to_the_slab_eV": 1.95, "distance_to_its_periodic_image_ang": 8.3, "atoms_from_its_middle_ang": ["Pd 0.07 1.13 0.56", "Pd -0.07 -1.13 -0.56"], "nearest_slab_atoms_ang": ["H 0.34 0.77 -1.16", "N 0.29 0.07 -2.16", "H 0.32 -3.23 -1.17", "H 0.19 2.74 -1.17", "H -2.36 -1.43 -1.17", "N 0.25 -2.96 -2.16", "H -2.14 1.40 -1.17", "N -2.35 -1.47 -2.19", "H 2.70 -1.44 -1.17", "Ta -0.60 -1.47 -3.39", "H 2.68 1.42 -1.17", "N 0.22 2.91 -2.20", "N 2.78 -1.48 -2.19"]}, "reacted": {"shape": "a line", "distances_between_neighbours_ang": [2.5], "each_atom's_nearest_in_the_slab_ang": ["H 1.65", "H 1.76, N 1.92"], "heights_over_the_clean_slab's_highest_atom_but_H_ang": [3.87, 1.67], "slab_bonds_parted": {"H–N": 1}, "largest_move_of_a_slab_atom_but_H_ang": 0.11, "bader_charge_e": 0.01, "atoms'_Hirshfeld_moments_muB": [0.0, 0.0], "moment_of_the_cell_muB": 0.0, "work_function_eV": 4.18, "distance_to_its_periodic_image_ang": 9.3, "atoms_from_its_middle_ang": ["Pd 0.14 0.58 1.10", "Pd -0.14 -0.58 -1.10"], "nearest_slab_atoms_ang": ["H 0.21 -0.99 0.58", "N -0.89 -0.88 -2.84", "H 1.70 0.68 -1.74", "H 1.70 -2.31 -1.74", "H -0.79 2.06 -1.75", "N 1.74 0.67 -2.78", "Ta 0.86 -0.83 -3.96", "N 1.73 -2.35 -2.77", "N -0.81 2.12 -2.77", "H -0.83 -3.76 -1.75"]}}, "lone_adatom": {"binding_against_the_free_atom_eV": {"PBEsol": 1.31, "r²SCAN+rVV10": 1.37, "RPBE": 0.34}, "in_PBEsol": {"each_atom's_nearest_in_the_slab_ang": ["H 2.10, H 2.13, H 2.13, N 2.31, N 2.45, N 2.46"], "heights_over_the_clean_slab's_highest_atom_but_H_ang": [1.65], "largest_move_of_a_slab_atom_but_H_ang": 0.09, "bader_charge_e": 0.04, "atoms'_Hirshfeld_moments_muB": [0.0], "moment_of_the_cell_muB": 0.0, "work_function_eV": 3.11}}, "free_atom's_unpaired_electrons": {"PBEsol": 0.0, "r²SCAN+rVV10": 0.0, "RPBE": 0.0}, "bulk_metal_cohesive_energy_eV": {"PBEsol": 4.44, "r²SCAN+rVV10": 4.44, "RPBE": 3.09}, "clean_slab_in_PBEsol": {"work_function_eV": 2.85}, "notes_on_the_results": {"doubts": ["The lone adatom is only metastable. A separate search found one that stretches or opens a bond of the surface, and is more strongly bound by 0.28 eV in r²SCAN+rVV10 (17% of its binding) and 0.34 eV in RPBE (50% of its binding).", "With 2 Pd a reacted structure lies lower in PBEsol, so the intact ones that the energies use are only metastable.", "The program questioned the state or energy of the lone adatom in r²SCAN+rVV10 (lower_energy_magnetic_state) and the clean slab in r²SCAN+rVV10 (lower_energy_magnetic_state).", "The clean slab is magnetic in r²SCAN+rVV10, which may be an artefact, and the energies there include whatever of that magnetism the metal quenches."]}, "run_times": ["relaxations with a learned potential, and not DFT, 5 runs (109 to 110 atoms): 1 to 16 s each on one shared H100.", "search for a cluster's structures on the learned potential PET-MAD-S v1.6.0, 2 runs (109 to 110 atoms): 364 to 419 s each on 8 vCPUs (AMD EPYC).", "search for a cluster's structures on the learned potential PET-OMat-S v1.0.0, 2 runs (109 to 110 atoms): 225 to 420 s each on 8 vCPUs (AMD EPYC, Intel Xeon).", "PBEsol points of a first look at a cluster, in the DFT code, 4 runs (109 to 110 atoms): 107 to 289 s each on 8 vCPUs (AMD EPYC, Intel Xeon).", "PBEsol points of a first look at a cluster (first steps chosen on PET-MAD-S v1.6.0, corrected to them), in the DFT code, 9 runs (109 to 110 atoms): 117 to 280 s each on 8 vCPUs (AMD EPYC, AMD EPYC 9755, Intel Xeon).", "PBEsol points of a first look at a cluster (first steps chosen on PET-OMat-S v1.0.0, corrected to them), in the DFT code, 12 runs (109 to 110 atoms): 124 to 404 s each on 8 vCPUs (AMD EPYC, AMD EPYC 9755, Intel Xeon).", "PBEsol points that relax a cluster (first steps chosen on PET-MAD-S v1.6.0, corrected to them), in the DFT code, 3 runs (110 atoms): 154 to 716 s each on 8 vCPUs (AMD EPYC, Intel Xeon).", "PBEsol points that relax a cluster (first steps chosen on PET-OMat-S v1.0.0, corrected to them), in the DFT code, 5 runs (109 to 110 atoms): 167 to 365 s each on 8 vCPUs (AMD EPYC, AMD EPYC 9755, Intel Xeon).", "PBEsol points that relax a cluster, with the search for lower states (first steps chosen on PET-OMat-S v1.0.0, corrected to them), in the DFT code, 3 runs (109 to 110 atoms): 809 to 928 s each on 32 vCPUs (AMD EPYC, AMD EPYC 9755).", "PBEsol points that relax a cluster, with the search for lower states (first steps chosen on PET-MAD-S v1.6.0, corrected to them), in the DFT code, 3 runs (110 atoms): 607 to 1,185 s each on 32 vCPUs (AMD EPYC, Intel Xeon).", "PBEsol points that relax a cluster, with the search for lower states, in the DFT code (110 atoms): 467 s on 32 vCPUs (AMD EPYC).", "search for a cluster's structures at the lone adatom's depth, on the learned potential PET-MAD-S v1.6.0 (110 atoms): 103 s on 16 vCPUs (AMD EPYC).", "search for a cluster's structures at the lone adatom's depth, on the learned potential PET-OMat-S v1.0.0 (110 atoms): 68 s on 16 vCPUs (AMD EPYC).", "r²SCAN+rVV10 points that relax a cluster, with the search for lower states (first steps chosen on PET-MAD-S v1.6.0, corrected to them), in the DFT code (110 atoms): 3,549 s on 32 vCPUs (AMD EPYC).", "RPBE points that relax a cluster, with the search for lower states (first steps chosen on PET-MAD-S v1.6.0, corrected to them), in the DFT code (110 atoms): 694 s on 32 vCPUs (Intel Xeon).", "PBEsol single points of a cluster lifted off its slab, with the search for lower states, in the DFT code (2 atoms): 20 s on 8 vCPUs (AMD EPYC 9755).", "r²SCAN+rVV10 relaxation of a clean slab (108 atoms): 5,467 s on 16 vCPUs (AMD EPYC).", "PBEsol relaxation of a clean slab, 2 runs (108 atoms): 94 to 536 s each on 16 vCPUs (AMD EPYC).", "test of whether clusters break a slab's bonds, on the learned potential PET-MAD-S v1.6.0 (112 atoms): 193 s on 4 vCPUs (AMD EPYC).", "test of whether clusters break a slab's bonds, on the learned potential PET-OMat-S v1.0.0 (112 atoms): 153 s on 4 vCPUs (Intel Xeon).", "drawing of a cluster's random starts, 14 runs (109 to 114 atoms): 3 to 5 s each on 4 vCPUs (AMD EPYC, Intel Xeon).", "r²SCAN+rVV10 points that relax a cluster, with the search for lower states (first steps chosen on PET-OMat-S v1.0.0, corrected to them), in the DFT code (109 atoms): 3,567 s on 32 vCPUs (AMD EPYC 9755).", "RPBE relaxation of a clean slab, 2 runs (108 atoms): 120 to 1,288 s each on 16 vCPUs (AMD EPYC).", "RPBE points that relax a cluster, with the search for lower states (first steps chosen on PET-OMat-S v1.0.0, corrected to them), in the DFT code (109 atoms): 999 s on 32 vCPUs (AMD EPYC 9755).", "PBEsol single point of a clean slab, with the search for lower states, in the DFT code (108 atoms): 505 s on 16 vCPUs (AMD EPYC).", "PBEsol states of a free atom in the DFT code (1 atoms): 21 s on 8 vCPUs (AMD EPYC).", "PBEsol relaxation of a bulk metal in the DFT code (1 atoms): 9 s on 8 vCPUs (AMD EPYC).", "r²SCAN+rVV10 single point of a clean slab, with the search for lower states, in the DFT code (108 atoms): 3,111 s on 16 vCPUs (AMD EPYC).", "r²SCAN+rVV10 states of a free atom in the DFT code (1 atoms): 108 s on 8 vCPUs (AMD EPYC).", "r²SCAN+rVV10 relaxation of a bulk metal in the DFT code (1 atoms): 13 s on 8 vCPUs (AMD EPYC).", "RPBE single point of a clean slab, with the search for lower states, in the DFT code (108 atoms): 939 s on 16 vCPUs (AMD EPYC).", "RPBE states of a free atom in the DFT code (1 atoms): 17 s on 8 vCPUs (AMD EPYC).", "RPBE relaxation of a bulk metal in the DFT code (1 atoms): 14 s on 8 vCPUs (AMD EPYC)."]}